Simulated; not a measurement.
{"series": "Pairs of As on a site of Si with a defect on a site of Si in silicon, at the charge -1", "what_changes": "the partner", "about": "These values are gathered from the members' own records, and the series may have further members that aren't given here. A pair of members is compared in the methods that have both. The methods disagree on it if two put it in opposite orders, each by more than any stated margin, and it's otherwise too close to tell if one is within that margin. Signs are counted likewise. A percentage is null where the mean size is within the margin. Agreement between methods doesn't show that they're right.", "quantities": [{"quantity": "the relaxation volume with the Fermi level tied to the valence band's edge, in Å³", "methods_and_checks": ["Plane-wave PAW DFT, from supercells' stresses, with each method on its own lattice. Against measurements, and as a share of their mean size, HSE06 missed the volumes of 12 dopants in Si, Ge, GaAs and diamond by 20% on average, the pressure shifts of 16 levels in Si, Ge, GaAs and InP by 19%, and the traceless dipoles of 6 defects in Si and diamond by 26%, with every clear sign right. Most of those levels' shifts are largely the band's own. No other host was checked, and so no oxide or nitride."], "members": [{"member": "C on a site of Si", "HSE06": -16.5, "DD-r²SCAN": -16.3, "r²SCAN": -16.5}, {"member": "Pt on a site of Si", "HSE06": 0.4, "DD-r²SCAN": 0.4, "r²SCAN": 0.6}, {"member": "Zn on a site of Si", "HSE06": 4.2, "DD-r²SCAN": 3.3, "r²SCAN": 3.2}, {"member": "a vacancy of Si", "HSE06": -22.5, "DD-r²SCAN": -21.1, "r²SCAN": -20.8, "HSEsol": -23.7}], "agreement": {"margin": 0.7, "all methods": {"on_each_member's_sign": {"agree": 3, "disagree": 0, "too_close_to_tell": 1}, "on_each_pair's_order": {"agree": 6, "disagree": 0}}, "DD-r²SCAN against HSE06": {"on_each_member's_sign": {"agree": 3, "disagree": 0, "too_close_to_tell": 1}, "on_each_pair's_order": {"agree": 6, "disagree": 0}, "mean_difference": 0.175, "mean_absolute_difference_as_percent_of_the_mean_size": 5.7, "mean_absolute_difference_in_changes_between_members_as_percent_of_their_mean_size": 7.3}, "r²SCAN against HSE06": {"on_each_member's_sign": {"agree": 3, "disagree": 0, "too_close_to_tell": 1}, "on_each_pair's_order": {"agree": 6, "disagree": 0}, "mean_difference": 0.225, "mean_absolute_difference_as_percent_of_the_mean_size": 6.7, "mean_absolute_difference_in_changes_between_members_as_percent_of_their_mean_size": 8.6}}}]}